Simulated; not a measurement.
{"formula": "HfVSb", "space_group": "I4/mmm", "property": "orbital make-up of the electronic states", "method": {"name": "r²SCAN, with Löwdin's projections of the states", "program": "our DFT code", "known_error": "In our tests on 61 crystals, our DFT code and VASP agreed within 0.05 eV on a centre and 1 point on a share nine times in ten, but another choice of orbitals often changes a share by 10 to 60% of itself, and typically moves a centre by 0.1 eV, or by 0.3 for an early metal's d and 0.7 for a metal's p."}, "notes": ["Our DFT code projects the states on free atoms' orbitals, made orthogonal by Löwdin's method, and our own script averages over energy, so counts and shares are approximate.", "A shell's centre is the mean energy of the middle 80% of its filled states, over all its element's atoms, and its marks are the means around their 10% and 90% points. Its count includes its share of the bonds, so a formally empty shell has one too.", "Energies are from the Fermi level, and states are counted down to −17 eV. A shell may have gaps between its marks, so its centre is a mean and needn't be a level. Weight in a distant band can pull a mark far out, and the centre too.", "Densities of states are of both spins, and are converged to about 5%, except beside narrow peaks and in dips. Those at the Fermi level are averaged over about 0.1 eV, so beside a steep edge they take in its tail.", "The rest of the states lies in shells that aren't named, such as most elements' outer s, or in no orbital, as between the atoms. Most metals' empty p shells aren't projected on, so their neighbours' counts and shares take in part of that weight.", "These states are calculated without spin–orbit coupling, which would split Hf 5d and Sb 5p."], "caution": "The crystal's structure or ground state is in some doubt; see the notes after the results.", "values": {"filled_shells": {"Hf 5d": {"electrons_per_atom": 3.3, "centre_eV": -2.5, "lower_mark_eV": -7.0, "upper_mark_eV": -0.5}, "V 3d": {"electrons_per_atom": 4.0, "centre_eV": -1.64, "lower_mark_eV": -4.1, "upper_mark_eV": -0.5}, "Sb 5s": {"electrons_per_atom": 1.4, "centre_eV": -10.89, "lower_mark_eV": -11.8, "upper_mark_eV": -8.6}, "Sb 5p": {"electrons_per_atom": 3.7, "centre_eV": -4.28, "lower_mark_eV": -6.1, "upper_mark_eV": -2.5}}, "states_at_the_fermi_level_per_eV_per_atom": 0.49, "mean_states_per_eV_per_atom_in_ranges_from_the_fermi_level": {"−1.5 to 0 eV": 0.83, "−0.3 to 0 eV": 0.55, "0 to 0.3 eV": 0.42, "0 to 1.5 eV": 0.89}, "shares_at_the_fermi_level_percent": {"Hf 5d": 48, "V 3d": 41, "Sb 5p": 4, "the rest": 6}, "states_at_the_fermi_level_per_eV_per_atom_of_its_element": {"Hf 5d": 0.72, "V 3d": 0.61, "Sb 5s": 0.005, "Sb 5p": 0.06}}, "structure": {"cell": {"a": 4.031, "c": 14.268}, "sites": [["Hf", "4e", 0, 0, 0.1636], ["V", "4c", 0, 0.5, 0], ["Sb", "4e", 0, 0, 0.367]], "relaxed_in": "r²SCAN", "starting_structure": "a guess, made by putting other elements into a structure that a learned potential had relaxed, and scaling its cell"}, "ground_state": {"method": "r²SCAN", "program": "our DFT code", "energy_above_hull_meV_per_atom": 12, "magnetic_order": "antiferromagnetic"}, "notes_on_the_results": {"notes": ["Within 1.5 eV of the Fermi level the density of states, per eV and atom and averaged over about 0.1 eV, is highest (1.75) at +1.25 eV. Within 1.5 eV of the Fermi level it is lowest (0.40) at +0.20 eV.", "The remaining notes are on the crystal's structure and ground state.", "Only some starts reach its moments, and DFT often gives such a metal moments that the real one lacks, so this one's may not be real."]}, "run_times": {"this_property": ["Our DFT code, r²SCAN single point with density of states (6 atoms, 9×9×9 k-mesh, 17×17×17 k-mesh for the density of states, spin-polarised): 87 s on 16 vCPUs (AMD EPYC)."]}}